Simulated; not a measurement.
{"step": "CHNH2* → CNH2* + H*", "face": "NiAl(100)", "method": "r²SCAN+rVV10 single points in two plane-wave PAW programs, our DFT code and VASP 6.6.1 (at 600 eV, mostly on its GW or hard potentials, with real-space projectors and from a rough start in RPBE), on a saddle and the minima on its two sides, as rev-vdW-DF2 made them from a learned potential's path. They share the slab of 84 atoms, the k-mesh and the smearing. Both values are without spin, so that they can be compared. rev-vdW-DF2 found no moment at the saddle, though r²SCAN may have a lower, magnetic state. The minima needn't be the lowest states of the reactants and products, and a star marks what is adsorbed. This tests the programs, and says nothing of the functional's own error.", "bonded": {"before": "C to 2 Al; N to 1 Al", "top": "C to 2 Al; H to 1 Al", "after": "C to 2 Al; H to 1 Al"}, "top_above_the_minimum_before_it_eV": {"our DFT code": 1.477, "VASP": 1.483, "difference": "0.006 eV, 0.4% of their mean size"}, "top_above_the_minimum_after_it_eV": {"our DFT code": 0.723, "VASP": 0.725, "difference": "0.002 eV, 0.3% of their mean size"}, "run_times": ["r²SCAN+rVV10 single point on a slab in our DFT code, with a search for lower electronic states, 3 runs (89 atoms): 107 to 388 s each on 16 vCPUs (AMD EPYC, Intel Xeon)."]}